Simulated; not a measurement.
{"formula": "K2La2IrO7", "space_group": "R-3c", "property": "magnetic ground state among collinear orders", "method": {"name": "r²SCAN", "program": "dft", "known_error": "On insulators without a U in our tests, it told rightly whether a magnet has a net moment or is an antiferromagnet in 124 of 135, missed measured ordered moments by 0.4 μB on average, and gave an order to 9 of 22 that really have none. Its competing phases and elements may have used any of our builds. Put on one zero, their energies agreed within 0.13 meV per atom in nine of ten, but about one magnetic run in fifty ended in another state."}, "notes": ["The moments are spins alone, and a site's is that within a sphere whose radius is about 0.4 of its atom's shortest bond. That holds only a third to three quarters of a 4d or 5d ion's spin.", "A label such as O2 counts that element's sites, in the structure's order.", "The values with spin–orbit coupling rest on a further run, with no atom moved and the spins started along c. All the others leave it out.", "With spin–orbit coupling a gap in r²SCAN is usually too narrow, so it needn't be nearer the real one than the gap without.", "The magnetic orders were compared without spin–orbit coupling, which is strong on Ir, and can change which is lowest."], "caution": "Some of these results are doubtful; see the notes after them.", "structure": {"cell": {"a": 5.718, "c": 38.526}, "sites": [["K", "12c", 0, 0, 0.087], ["La", "12c", 0, 0, 0.1915], ["Ir", "6b", 0, 0, 0], ["O", "6a", 0, 0, 0.25], ["O", "36f", 0.0159, 0.4417, 0.1941]], "relaxed_in": "r²SCAN", "starting_structure": "a guess, made by putting other elements into another crystal's structure, and relaxing or resizing it with learned potentials"}, "values": {"magnetic_order": "antiferromagnetic", "kind_of_order_is_decided_in_this_method": true, "net_moment_μB_per_formula_unit": 0.0, "site_moments_μB": {"Ir": [1.16, -1.16], "O2": [0.17, -0.17]}, "with_spin_orbit": {"sizes_of_spin_moments_μB": {"Ir": 1.1, "O": {"from": 0.0, "to": 0.17}}}, "without_it_on_the_same_k_points": {"sizes_of_spin_moments_μB": {"Ir": 1.16, "O": {"from": 0.0, "to": 0.18}}}, "list_of_orders": [{"order": "the ground state's order (spins opposed in 2/3 of the Ir–Ir pairs at 5.72 Å and 1/3 at 7.22 Å)", "energy_meV_per_magnetic_atom": -15.6}, {"order": "spins opposed in 2/3 of the Ir–Ir pairs at 5.72 Å and half at 7.22 Å", "energy_meV_per_magnetic_atom": -15.3}, {"order": "spins opposed in 2/3 of the Ir–Ir pairs at 5.72 Å and 2/3 at 7.22 Å", "energy_meV_per_magnetic_atom": -15.0}, {"order": "spins opposed in none of the Ir–Ir pairs at 5.72 Å and all at 7.22 Å", "energy_meV_per_magnetic_atom": -0.8}, {"order": "parallel spins", "energy_meV_per_magnetic_atom": 0}]}, "ground_state": {"method": "r²SCAN", "program": "dft", "energy_above_hull_meV_per_atom": 0}, "notes_on_the_results": {"notes": ["By their coarse meshes of k-points, the list's energies can be several meV off.", "Spins are opposed in 2/3 of the Ir–Ir pairs at 5.72 Å and in 1/3 at 7.22 Å. The spins form alternating (012) layers, 4.8 Å apart.", "This is the lowest state found from seven collinear starts. The list's distances and energies, per Ir, are from rougher runs with fewer k-points, on the structure relaxed from parallel spins. With the full k-points, and relaxed only where that promised a gain, this state lies 15.6 meV per Ir below parallel spins. Relaxing this order promised next to no gain, so its structure is the one to which the parallel start relaxed. The list leaves out further states, from −0.4 up.", "The ground state's band edges weren't searched for again with spin–orbit coupling, so its gap with that may be too wide.", "Without a U, the gap in r²SCAN of a compound with moments on an open d shell can be several times too narrow."]}}